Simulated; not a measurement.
{"reaction": "IrH(CO)3 + Si2H6 → IrH(SiH3)2(CO)3", "what": "Oxidative addition in the gas: the metal inserts into the Si–SiH3 bond of Si2H6.", "about": "One reaction of two uncharged molecules in the gas. The first is a precursor for atomic layer or chemical vapour deposition, a fragment of one or the product of its earlier exchanges, and the other a co-reactant, etchant, by-product or radical that it may meet. Such reactions run where doses overlap, and are only analogues of those on a surface. The reaction was listed by rule, so the same pair may react faster in another way, and its molecules may never have been made. Each is taken as a monomer, though some, such as BH3 and many of Al's, dimerise. Formulas show which atoms are joined, and no multiple bonds.", "method": {"program": "PySCF 2.15.1, in Gaussian basis sets with density fitting. Elements beyond Kr have scalar-relativistic core potentials, and lighter ones no relativity.", "search": "The learned potential OrbMol-v2 searched each molecule's shapes, conformers and spins. It sought the path from random guesses with the bonds half made, and by drawing the free molecules together, and followed each saddle down on both sides. Isomers of one complex are taken to interconvert freely.", "structures": "The lowest few forms of each molecule and the lowest path's saddles were relaxed in ωB97X-D3(BJ), in def2-TZVP with def2-SVP on C and H. So were that path's intermediates, and the reactants' complex and the deepest one where the potential binds them by over 34 kJ/mol, in one whole spin. That functional also gave the harmonic vibrations (by finite differences), the dipoles, the Mayer bond orders and the Hirshfeld charges, whose free atoms are spherical, spin-restricted Hartree–Fock ones.", "energies": "Single points on those structures in def2-TZVPD, with no counterpoise correction. ωB97M-V is the main method, and each molecule has the spin that is lowest in it. Open shells are unrestricted, and so is a singlet saddle, pair's complex or molecule with a partly filled d shell, where ωB97X-D3(BJ) finds that lower. Those states were tested for stability only in that functional, from which the others start. The d⁰ molecules of Cr, Ru and Os were tested too, unless a doubt says otherwise, but are taken as open shells only where all four functionals prefer that by 8 kJ/mol or more, since exact exchange favours it. Other singlet molecules are restricted and untested. r²SCAN has no exact exchange, and usually puts barriers too low. Spin–orbit coupling is left out, but for the levels of free O, OH and halogen atoms, which are from separate first-order PBE0 runs in our DFT code.", "CCSD(T)": "On restricted Hartree–Fock orbitals with a frozen core, in def2-TZVPP, plus MP2's change on going to def2-QZVPP. It isn't extrapolated to a complete basis. Transition metals' outer s and p shells, and the d shells of Ga to Br and In to I, are correlated in these valence bases with no counterpoise correction, which overbinds their saddles and complexes (by up to 26 kJ/mol, or 39%, in a few tests in MP2).", "thermal_terms": "Ideal gases at 1 bar, of rigid rotors with unscaled harmonic vibrations, each in one conformer. The entropy of modes under about 100 cm⁻¹ is damped by Grimme's formula. All the methods share these terms.", "rates": "Transition-state theory from the free reactants over each saddle, with Eckart's tunnelling. That is in series with their meeting, as hard spheres 5 Å across, and with the products' parting, by detailed balance with such a meeting (or for a single product, with its falling apart at kT/h). They're forward rates, in the limit of high pressure, with any complex in a steady state. An error of 10 kJ/mol changes one eightfold at 300 °C. The shared entropies' error can be tenfold too, and isn't in the spread."}, "known_errors": ["Against measurements on small molecules, ωB97M-V missed three of our five marks. Its reaction enthalpies are off by 7 kJ/mol on average (8%) in 27 cases with no transition metal, which passed, and by 20 (24%) in 14 with one, which missed. Its 16 rates of abstraction are off threefold on average, which passed. Its 12 other rates are off twentyfold, and their changes between like cases by 106%, which missed. The worst are its only two of transition metals: Ti(NMe2)4 with NH3 is ten million times too slow, for no known reason, and Fe(CO)4 with H2, which changes spin, 20,000 times too fast. Its 20 activation energies are off by 7 kJ/mol (42%), which missed. In that order CCSD(T), which lacks that Ti case, is off by 6%, 16%, elevenfold, eightfold and 21%. Four more cases have no calculated rate. Nearly all the rates are of silanes and germanes, and none is of Mo, W, Ru, Rh or Ir, nor of an exchange between centres, a silylation, an addition to an oxo or a transfer of O.", "In 47 random cases with a rate, most of them small, a separate search from other random starts gave one over ten times higher in 1 (2%), by 300,000 times, and over ten times lower in 2.", "DFT refines only the potential's lowest saddle for a stage, unless that fails. "], "molecules": {"IrH(CO)3": {"spin": "singlet", "charges_e": ["Ir -0.10"], "dipole_D": 0.53, "symmetry_number": 2}, "Si2H6": {"spin": "singlet", "reacting_bonds": ["Si–Si 2.33 Å, order 0.95"], "charges_e": ["Si +0.20"], "dipole_D": 0.0, "symmetry_number": 6}, "IrH(SiH3)2(CO)3": {"search": "This form is from a further search, which made its ligands change places. It's 10 kJ/mol under the first search's in ωB97M-V, from which the path was sought.", "spin": "singlet", "reacting_bonds": ["Ir–Si 2.43 Å, order 0.70", "Ir–Si 2.42 Å, order 0.68"], "charges_e": ["Ir -0.04"], "dipole_D": 2.49, "symmetry_number": 1}}, "the_parted_bond_in_the_product": "Si–Si 3.08 Å, order 0.20", "reaction_enthalpy_at_298_K_kJ_mol": {"ωB97M-V": -164.3, "PW6B95-D3(BJ)": -136.8, "PBE0-D3(BJ)": -150.7, "r²SCAN-D4": -143.7, "CCSD(T)": -156.3, "range": "27.5 kJ/mol, 18% of their mean size", "signs": "agree"}, "of_which_zero_point_kJ_mol": 11.8, "reaction_entropy_at_298_K_J_mol_K": -168.4, "ωB97M-V_reaction_free_energy_at_1_bar_kJ_mol": {"100 °C": -100.9, "200 °C": -83.3, "300 °C": -65.8, "400 °C": -48.3}, "paths": [{"whole_spin": "singlet", "tries": 128, "path": "The lowest found. A lower one may exist.", "stages": [{"saddle_between": "the reactants' complex and the product, by descents in DFT", "imaginary_mode_cm-1": "177i", "enthalpy_over_the_free_reactants_at_298_K_kJ_mol": {"ωB97M-V": 14.7, "PW6B95-D3(BJ)": 12.9, "PBE0-D3(BJ)": 7.2, "r²SCAN-D4": 7.0, "CCSD(T)": 17.8, "range": "10.8 kJ/mol, 91% of their mean size", "signs": "agree"}, "of_which_zero_point_kJ_mol": 6.2, "entropy_at_298_K_J_mol_K": -159.0, "parting": ["Si–Si 2.40 Å, order 0.91"], "forming": ["Ir–Si 2.92 Å, order 0.13", "Ir–Si 2.92 Å, order 0.12"], "charge_on_the_first_reactants_atoms_e": 0.07, "structure_Å": "Ir 0.00 0.00 0.00; C 0.77 -1.66 -0.56; O 1.33 -2.62 -0.84; C -1.45 -0.76 1.07; O -2.30 -1.20 1.70; C 0.31 1.54 1.10; O 0.61 2.41 1.77; H 1.23 0.62 -0.87; Si -1.63 1.88 -1.52; H -2.52 2.03 -0.34; H -2.38 2.48 -2.67; H -0.42 2.72 -1.38; Si -1.54 -0.33 -2.46; H -0.33 -0.60 -3.26; H -2.66 -0.11 -3.43; H -1.95 -1.54 -1.71"}]}], "rates": {"°C": [100, 200, 300, 400], "log10_rate_constant_cm3_per_molecule_and_s": {"ωB97M-V": [-16.9, -16.4, -16.1, -15.8], "PW6B95-D3(BJ)": [-16.6, -16.2, -15.9, -15.7], "PBE0-D3(BJ)": [-15.8, -15.6, -15.4, -15.2], "r²SCAN-D4": [-15.8, -15.5, -15.4, -15.2], "CCSD(T)": [-17.3, -16.7, -16.3, -16.0], "range": [1.5, 1.2, 0.9, 0.8]}, "ωB97M-V_log10_chance_per_collision": [-7.4, -6.9, -6.6, -6.4], "ωB97M-V_limited_at_300_°C_by": "a saddle", "ωB97M-V_tunnelling_factor_at_the_highest_saddle": [1.0, 1.0, 1.0, 1.0]}, "doubts": ["A single product has to lose its energy in collisions, so at a reactor's low pressure the rate can be far lower, or the product may fall apart in another way."], "run_times": ["search over shapes, conformers and spins, with the learned potential OrbMol-v2, 3 runs (8 to 16 atoms): 16 to 67 s each on 4 vCPUs (AMD EPYC, Intel Xeon).", "ωB97X-D3(BJ) relaxations and vibrations, and single points in four functionals, in PySCF, 3 runs (8 to 16 atoms): 1,010 to 2,072 s each on 16 vCPUs (AMD EPYC).", "ωB97X-D3(BJ) relaxations and vibrations, and single points in four functionals, in PySCF (8 atoms): 60 s on 4 vCPUs (AMD EPYC).", "ωB97X-D3(BJ) relaxations and vibrations, and single points in four functionals, in PySCF (16 atoms): 5,267 s on 8 vCPUs (Intel Xeon).", "search for a reaction's path, with the learned potential OrbMol-v2, 2 runs (16 atoms): 228 to 401 s each on 16 vCPUs (Intel Xeon).", "ωB97X-D3(BJ) saddle search and vibrations, and single points in four functionals, in PySCF (16 atoms): 2,925 s on 8 vCPUs (AMD EPYC).", "CCSD(T) in a triple-zeta basis, and MP2 in that and a quadruple-zeta one, in PySCF, 2 runs (16 atoms): 4,051 to 5,880 s each on 32 vCPUs (AMD EPYC).", "CCSD(T) in a triple-zeta basis, and MP2 in that and a quadruple-zeta one, in PySCF (8 atoms): 777 s on 16 vCPUs (Intel Xeon).", "CCSD(T) in a triple-zeta basis, and MP2 in that and a quadruple-zeta one, in PySCF (8 atoms): 59 s on 4 vCPUs (AMD EPYC).", "search for forms with the ligands in other places, with the learned potential OrbMol-v2 (16 atoms): 64 s on 4 vCPUs (AMD EPYC)."]}